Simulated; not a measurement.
{"series": "Reactions of RuO4 in the gas: [3+2] addition at Ru–O", "what_changes": "the other molecule", "about": "These values are gathered from the members' own records, and the series may have further members that aren't given here. A pair of members is compared in the methods that have both. The methods disagree on it if two put it in opposite orders, each by more than any stated margin, and it's otherwise too close to tell if one is within that margin. Signs are counted likewise. A percentage is null where the mean size is within the margin. Agreement between methods doesn't show that they're right.", "quantities": [{"quantity": "the reaction's enthalpy at 298 K, in kJ/mol", "methods_and_checks": ["Single points in def2-TZVPD in PySCF, on ωB97X-D3(BJ) structures (or in a few cases ωB97X-V's) that the learned potential OrbMol-v2 proposed, with harmonic thermal terms. Each is one reaction of free molecules in the gas, which was listed by rule, and the pair may react faster in another way. Against measurements on small molecules, ωB97M-V missed three of our five marks. Its reaction enthalpies are off by 7 kJ/mol on average (8%) in 27 cases with no transition metal, which passed, and by 20 (24%) in 14 with one, which missed. Its 16 rates of abstraction are off threefold on average, which passed. Its 12 other rates are off twentyfold, and their changes between like cases by 106%, which missed. The worst are its only two of transition metals: Ti(NMe2)4 with NH3 is ten million times too slow, for no known reason, and Fe(CO)4 with H2, which changes spin, 20,000 times too fast. Its 20 activation energies are off by 7 kJ/mol (42%), which missed. In that order CCSD(T), which lacks that Ti case, is off by 6%, 16%, elevenfold, eightfold and 21%. Four more cases have no calculated rate. Nearly all the rates are of silanes and germanes, and none is of Mo, W, Ru, Rh or Ir, nor of an exchange between centres, a silylation, an addition to an oxo or a transfer of O."], "members": [{"member": "RuO4 + CH3OH → RuO2(OHCH2O)(OH)", "note": "Its own record has doubts.", "ωB97M-V": -256.8, "PW6B95-D3(BJ)": -214.1, "PBE0-D3(BJ)": -206.5, "r²SCAN-D4": -133.3}, {"member": "RuO4 + GeH4 → RuO2(GeH3O)(OH)", "note": "Its own record has doubts.", "ωB97M-V": -303.6, "PW6B95-D3(BJ)": -264.1, "PBE0-D3(BJ)": -251.5, "r²SCAN-D4": -179.5}, {"member": "RuO4 + H2 → RuO2(OH)2", "note": "Its own record has doubts.", "ωB97M-V": -288.2, "PW6B95-D3(BJ)": -245.3, "PBE0-D3(BJ)": -239.4, "r²SCAN-D4": -157.4}, {"member": "RuO4 + HCHO → RuO2(HCOO)(OH)", "note": "Its own record has doubts.", "ωB97M-V": -325.0, "PW6B95-D3(BJ)": -282.8, "PBE0-D3(BJ)": -276.3, "r²SCAN-D4": -203.9}, {"member": "RuO4 + NH3 → RuO2(NH2O)(OH)", "note": "Its own record has doubts.", "ωB97M-V": -80.6, "PW6B95-D3(BJ)": -42.8, "PBE0-D3(BJ)": -36.9, "r²SCAN-D4": 36.2}, {"member": "RuO4 + Si2H6 → RuO2(SiH3O)2", "ωB97M-V": -444.0, "PW6B95-D3(BJ)": -397.6, "PBE0-D3(BJ)": -368.5, "r²SCAN-D4": -305.1}, {"member": "RuO4 + SiH4 → RuO2(SiH3O)(OH)", "note": "Its own record has doubts.", "ωB97M-V": -359.7, "PW6B95-D3(BJ)": -318.3, "PBE0-D3(BJ)": -305.1, "r²SCAN-D4": -232.7}], "agreement": {"margin": 4.0, "all methods": {"on_each_member's_sign": {"agree": 6, "disagree": 1}, "on_each_pair's_order": {"agree": 21, "disagree": 0}}, "PW6B95-D3(BJ) against ωB97M-V": {"on_each_member's_sign": {"agree": 7, "disagree": 0}, "on_each_pair's_order": {"agree": 21, "disagree": 0}, "mean_difference": 41.8, "mean_absolute_difference_as_percent_of_the_mean_size": 14.2, "mean_absolute_difference_in_changes_between_members_as_percent_of_their_mean_size": 2.5}, "PBE0-D3(BJ) against ωB97M-V": {"on_each_member's_sign": {"agree": 7, "disagree": 0}, "on_each_pair's_order": {"agree": 21, "disagree": 0}, "mean_difference": 53.4, "mean_absolute_difference_as_percent_of_the_mean_size": 18.2, "mean_absolute_difference_in_changes_between_members_as_percent_of_their_mean_size": 8.3}, "r²SCAN-D4 against ωB97M-V": {"on_each_member's_sign": {"agree": 6, "disagree": 1}, "on_each_pair's_order": {"agree": 21, "disagree": 0}, "mean_difference": 126.0, "mean_absolute_difference_as_percent_of_the_mean_size": 42.9, "mean_absolute_difference_in_changes_between_members_as_percent_of_their_mean_size": 6.7}}}, {"quantity": "the enthalpy of the fastest path's highest saddle over the free reactants at 298 K, in kJ/mol", "methods_and_checks": ["Single points in def2-TZVPD in PySCF, on ωB97X-D3(BJ) structures (or in a few cases ωB97X-V's) that the learned potential OrbMol-v2 proposed, with harmonic thermal terms. Each is one reaction of free molecules in the gas, which was listed by rule, and the pair may react faster in another way. Against measurements on small molecules, ωB97M-V missed three of our five marks. Its reaction enthalpies are off by 7 kJ/mol on average (8%) in 27 cases with no transition metal, which passed, and by 20 (24%) in 14 with one, which missed. Its 16 rates of abstraction are off threefold on average, which passed. Its 12 other rates are off twentyfold, and their changes between like cases by 106%, which missed. The worst are its only two of transition metals: Ti(NMe2)4 with NH3 is ten million times too slow, for no known reason, and Fe(CO)4 with H2, which changes spin, 20,000 times too fast. Its 20 activation energies are off by 7 kJ/mol (42%), which missed. In that order CCSD(T), which lacks that Ti case, is off by 6%, 16%, elevenfold, eightfold and 21%. Four more cases have no calculated rate. Nearly all the rates are of silanes and germanes, and none is of Mo, W, Ru, Rh or Ir, nor of an exchange between centres, a silylation, an addition to an oxo or a transfer of O."], "members": [{"member": "RuO4 + CH3OH → RuO2(OHCH2O)(OH)", "note": "Its own record has doubts.", "ωB97M-V": 71.1, "PW6B95-D3(BJ)": 61.4, "PBE0-D3(BJ)": 53.9, "r²SCAN-D4": 43.3}, {"member": "RuO4 + GeH4 → RuO2(GeH3O)(OH)", "note": "Its own record has doubts.", "ωB97M-V": 27.9, "PW6B95-D3(BJ)": 19.0, "PBE0-D3(BJ)": 14.2, "r²SCAN-D4": 15.8}, {"member": "RuO4 + H2 → RuO2(OH)2", "note": "Its own record has doubts.", "ωB97M-V": 53.8, "PW6B95-D3(BJ)": 53.7, "PBE0-D3(BJ)": 44.6, "r²SCAN-D4": 49.6}, {"member": "RuO4 + HCHO → RuO2(HCOO)(OH)", "note": "Its own record has doubts.", "ωB97M-V": 50.3, "PW6B95-D3(BJ)": 35.8, "PBE0-D3(BJ)": 27.3, "r²SCAN-D4": 11.6}, {"member": "RuO4 + NH3 → RuO2(NH2O)(OH)", "note": "Its own record has doubts.", "ωB97M-V": 76.9, "PW6B95-D3(BJ)": 77.5, "PBE0-D3(BJ)": 73.8, "r²SCAN-D4": 82.0}, {"member": "RuO4 + SiH4 → RuO2(SiH3O)(OH)", "note": "Its own record has doubts.", "ωB97M-V": 32.2, "PW6B95-D3(BJ)": 23.7, "PBE0-D3(BJ)": 18.8, "r²SCAN-D4": 21.2}], "agreement": {"margin": 4.0, "all methods": {"on_each_member's_sign": {"agree": 6, "disagree": 0}, "on_each_pair's_order": {"agree": 11, "disagree": 3, "too_close_to_tell": 1}}, "PW6B95-D3(BJ) against ωB97M-V": {"on_each_member's_sign": {"agree": 6, "disagree": 0}, "on_each_pair's_order": {"agree": 14, "disagree": 0, "too_close_to_tell": 1}, "mean_difference": -6.85, "mean_absolute_difference_as_percent_of_the_mean_size": 13.5, "mean_absolute_difference_in_changes_between_members_as_percent_of_their_mean_size": 28.7}, "PBE0-D3(BJ) against ωB97M-V": {"on_each_member's_sign": {"agree": 6, "disagree": 0}, "on_each_pair's_order": {"agree": 14, "disagree": 0, "too_close_to_tell": 1}, "mean_difference": -13.3, "mean_absolute_difference_as_percent_of_the_mean_size": 25.5, "mean_absolute_difference_in_changes_between_members_as_percent_of_their_mean_size": 33.9}, "r²SCAN-D4 against ωB97M-V": {"on_each_member's_sign": {"agree": 6, "disagree": 0}, "on_each_pair's_order": {"agree": 11, "disagree": 3, "too_close_to_tell": 1}, "mean_difference": -14.8, "mean_absolute_difference_as_percent_of_the_mean_size": 31.7, "mean_absolute_difference_in_changes_between_members_as_percent_of_their_mean_size": 79.7}}}]}